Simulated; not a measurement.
{"property": "nucleation of a metal on a surface: a small cluster, flat against heaped", "metal": "Al", "atoms": 5, "substrate": "Pt(111)", "series": ["Al clusters on Pt(111), by the number of atoms", "Clusters of 5 atoms on Pt(111), by the metal", "Clusters of 5 Al atoms, by the substrate"], "slab": "The slab was cut from the bulk crystal, and its lowest 32 atoms are held. Its cell has 64 atoms.", "method": "Plane-wave PAW DFT, with a dipole correction, a 3×3 k-mesh and 0.15 eV of Gaussian smearing, from which the energies are extrapolated to none. r²SCAN+rVV10 (cutoff 570 eV) chose the structures. RPBE (420 eV) and PBEsol (420 eV) relaxed those again wherever they give a value, with no wider search. Each of these has its own lattice constant. In the DFT code each final energy had a search for lower electronic states with collinear spins, which doesn't try every magnetic order. There is no spin–orbit, zero-point or thermal term, and no vibrations were calculated. The free atom is in each method's lowest state, which needn't be the real atom's.", "search": "The learned potentials PET-MAD-S v1.6.0 and PET-OMat-S v1.0.0 (with D3) relaxed 200 random, grown and altered starts, and any that split or came within 4.3 Å of its periodic image was dropped. r²SCAN+rVV10 at 450 eV on a 2×2 k-mesh shifted off Γ began to relax 14 of their low structures, and went on with 6, of which 3 had the full settings. A potential also chose some of the relaxations' steps, but every structure here ends on DFT's own forces (at most 0.06 eV/Å, or 0.08 in the other relaxed methods).", "definitions": "A cluster is heaped if an atom sits on top of others, or stands over 1.2 Å above one and clearly further from the slab, so an upright one counts. Any other is called flat, and can be tilted, puckered or even three-dimensional. Either may be a saddle. One under which a bond of the slab has parted counts apart, as reacted. Reactions, alloying and defects weren't searched for. But for their difference, the energies are of the lower of flat and heaped, and a positive binding is a gain.", "known_errors": "This method missed our own marks against measurements. In r²SCAN+rVV10, dimers' binding on metals had a median error of 47% (0.09 eV; always guessing the measured median gives 34%), too strong in 6 of 14, with the right sign in 10 of 11 changes over 0.1 eV. Lone atoms' binding, nearly all on metals, had a median error of 26% (0.53 eV; always guessing the measured median gives 15%), too strong in 21 of 26, with the right sign in 48 of 62 changes over 0.1 eV. Whether the flat cluster of six is the lower gave the observed wetting in 50 of 59 pairs, and wrongly said 'wets' in 9 and 'does not wet' in 0, while guessing that metals alone are wetted gets 50. No nitride, silica or passivated face was among these. A search of twice the effort from another seed, on 25 random pairs of this sort, ended over 0.1 eV lower for 8 of 129 structures and as much higher for 1 (by at most 1.2 eV, or 11% of that one's binding against free atoms). It found 6 forms that the first hadn't, and missed 3. With a denser mesh (and a metal one layer thicker) or a wider sheet, the binding per atom of 12 clusters of four against free atoms moved by at most 0.09 eV (2%). Heaped less flat moved by at most 0.11 eV (10% of its mean size), but for one case whose new search missed the lowest heap, by 2.0 eV.", "doubts": ["Some of these results are doubtful; see the notes after them."], "energies_eV": {"heaped less flat, for the whole cluster (positive if flat is lower)": {"r²SCAN+rVV10": 1.81, "RPBE": 1.38, "PBEsol": 1.71}, "binding per atom, against lone adatoms": {"r²SCAN+rVV10": -0.14, "RPBE": -0.12, "PBEsol": -0.11}, "binding of the last atom, against a lone adatom": {"r²SCAN+rVV10": -0.23, "RPBE": -0.21, "PBEsol": -0.2}, "energy per atom over the bulk metal": {"r²SCAN+rVV10": -1.4, "RPBE": -1.15, "PBEsol": -1.26}, "binding per atom, against free atoms": {"r²SCAN+rVV10": 5.14, "RPBE": 4.31, "PBEsol": 5.07}, "binding against two clusters, of 3 and 2 atoms": {"r²SCAN+rVV10": -0.31, "RPBE": -0.28, "PBEsol": -0.27}}, "agreement_on_the_sign": {"heaped less flat, for the whole cluster (positive if flat is lower)": "all 3 methods agree", "binding per atom, against lone adatoms": "all 3 methods agree"}, "structures_in_r²SCAN+rVV10": {"surface_cell_ang": [[11.1, 0.0], [5.55, 9.62]], "flat": {"shape": "planar", "raised_atoms": 0, "distances_between_neighbours_ang": [2.78, 2.78, 2.8, 2.82, 2.82], "each_atom's_nearest_in_the_slab_ang": ["Pt 2.46, Pt 2.48, Pt 2.49", "Pt 2.40, Pt 2.46, Pt 2.46", "Pt 2.46, Pt 2.48, Pt 2.49", "Pt 2.40, Pt 2.42, Pt 2.47", "Pt 2.40, Pt 2.42, Pt 2.47"], "heights_over_the_clean_slab's_highest_atom_but_H_ang": [1.94, 1.92, 1.94, 1.9, 1.9], "largest_move_of_a_slab_atom_but_H_ang": 0.16, "bader_charge_e": 6.99, "atoms'_Hirshfeld_moments_muB": [0.0, 0.0, 0.0, 0.0, 0.0], "moment_of_the_cell_muB": 0.0, "work_function_eV": 4.52, "binding_within_the_cluster_lifted_off_and_frozen_eV": 7.15, "binding_of_that_frozen_cluster_to_the_slab_eV": 18.53, "distance_to_its_periodic_image_ang": 5.5, "atoms_from_its_middle_ang": ["Al 0.28 1.45 0.02", "Al -2.54 1.46 0.00", "Al -1.12 -0.97 0.02", "Al 3.07 1.42 -0.02", "Al 0.31 -3.36 -0.02"], "nearest_slab_atoms_ang": ["Pt 4.45 2.28 -1.77", "Pt 0.25 -4.99 -1.78", "Pt -3.94 2.28 -1.76", "Pt 1.71 -2.55 -1.83", "Pt 3.07 -0.20 -1.82", "Pt -1.13 2.35 -1.82", "Pt -2.60 -0.19 -1.82", "Pt 1.65 2.32 -1.83", "Pt -1.19 -2.59 -1.84", "Pt 0.31 -0.18 -1.86"]}, "heaped": {"shape": "three-dimensional", "raised_atoms": 1, "distances_between_neighbours_ang": [2.6, 2.61, 2.62, 2.9, 2.99, 3.03, 3.08], "each_atom's_nearest_in_the_slab_ang": ["Pt 2.44, Pt 2.48, Pt 2.52", "Pt 2.38, Pt 2.50, Pt 2.52", "Pt 2.38, Pt 2.50, Pt 2.51", "Pt 2.38, Pt 2.41, Pt 2.49", "Pt 4.07"], "heights_over_the_clean_slab's_highest_atom_but_H_ang": [1.97, 1.94, 1.93, 1.86, 3.88], "largest_move_of_a_slab_atom_but_H_ang": 0.14, "bader_charge_e": 5.43, "atoms'_Hirshfeld_moments_muB": [0.0, 0.0, 0.0, 0.0, 0.4], "moment_of_the_cell_muB": 2.0, "work_function_eV": 4.61, "binding_within_the_cluster_lifted_off_and_frozen_eV": 7.76, "binding_of_that_frozen_cluster_to_the_slab_eV": 16.11, "distance_to_its_periodic_image_ang": 5.2, "atoms_from_its_middle_ang": ["Al 0.62 0.74 -0.34", "Al -2.37 0.76 -0.38", "Al -0.84 -1.92 -0.38", "Al 3.51 0.62 -0.46", "Al -0.92 -0.19 1.56"], "nearest_slab_atoms_ang": ["Pt -3.63 1.53 -2.24", "Pt -0.81 -3.40 -2.24", "Pt 4.79 1.53 -2.24", "Pt 3.37 -1.00 -2.24", "Pt 1.99 1.54 -2.19", "Pt -0.82 1.55 -2.20", "Pt -2.25 -0.95 -2.21", "Pt 0.61 -0.96 -2.20"]}}, "lone_adatom": {"binding_against_the_free_atom_eV": {"r²SCAN+rVV10": 5.28, "RPBE": 4.42, "PBEsol": 5.18}, "in_r²SCAN+rVV10": {"each_atom's_nearest_in_the_slab_ang": ["Pt 2.39, Pt 2.39, Pt 2.39"], "heights_over_the_clean_slab's_highest_atom_but_H_ang": [1.77], "largest_move_of_a_slab_atom_but_H_ang": 0.11, "bader_charge_e": 1.56, "atoms'_Hirshfeld_moments_muB": [0.0], "moment_of_the_cell_muB": 0.0, "work_function_eV": 5.27}}, "free_atom's_unpaired_electrons": {"r²SCAN+rVV10": 1.0, "RPBE": 1.0, "PBEsol": 1.0}, "bulk_metal_cohesive_energy_eV": {"r²SCAN+rVV10": 3.74, "RPBE": 3.16, "PBEsol": 3.81}, "clean_slab_in_r²SCAN+rVV10": {"work_function_eV": 5.83}, "other_runs": "Those of the lone adatom, the clean slab and the other references are in this pair's record of two atoms, and each smaller cluster's in its own.", "notes_on_the_results": {"doubts": ["With 4 Al a learned potential gave a lower structure that came too near its periodic image, such as an endless chain, so a larger cell may hold a lower and longer shape.", "With 4 Al a reacted structure lies lower in r²SCAN+rVV10, so the intact ones that the energies use are only metastable.", "The program questioned the state or energy of the lone adatom in r²SCAN+rVV10 (unconfirmed_nonmagnetic_state), the flat cluster of 4 in r²SCAN+rVV10 (unconfirmed_nonmagnetic_state), the flat cluster in r²SCAN+rVV10 (unconfirmed_nonmagnetic_state), the heaped cluster in r²SCAN+rVV10 (unconfirmed_state) and the clean slab in r²SCAN+rVV10 (unconfirmed_nonmagnetic_state)."]}, "run_times": ["search for a cluster's structures on the learned potential PET-MAD-S v1.6.0 (69 atoms): 702 s on 8 vCPUs (AMD EPYC).", "search for a cluster's structures on the learned potential PET-OMat-S v1.0.0 (69 atoms): 320 s on 8 vCPUs (AMD EPYC).", "r²SCAN+rVV10 points of a first look at a cluster (first steps chosen on PET-MAD-S v1.6.0, corrected to them), in the DFT code, 8 runs (69 atoms): 98 to 310 s each on 8 vCPUs (AMD EPYC 9755, Intel Xeon).", "r²SCAN+rVV10 points of a first look at a cluster (first steps chosen on PET-OMat-S v1.0.0, corrected to them), in the DFT code, 6 runs (69 atoms): 112 to 296 s each on 8 vCPUs (AMD EPYC 9755, Intel Xeon).", "r²SCAN+rVV10 points that relax a cluster (first steps chosen on PET-OMat-S v1.0.0, corrected to them), in the DFT code, 4 runs (69 atoms): 64 to 97 s each on 8 vCPUs (AMD EPYC, AMD EPYC 9755, Intel Xeon).", "r²SCAN+rVV10 points that relax a cluster, with the search for lower states (first steps chosen on PET-OMat-S v1.0.0, corrected to them), in the DFT code (69 atoms): 1,990 s on 16 vCPUs (Intel Xeon).", "r²SCAN+rVV10 points that relax a cluster, with the search for lower states (first steps chosen on PET-MAD-S v1.6.0, corrected to them), in the DFT code, 2 runs (69 atoms): 5,783 to 6,962 s each on 16 vCPUs (Intel Xeon, Intel Xeon 6975P-C).", "RPBE points that relax a cluster, with the search for lower states (first steps chosen on PET-OMat-S v1.0.0, corrected to them), in the DFT code (69 atoms): 1,011 s on 16 vCPUs (Intel Xeon).", "PBEsol points that relax a cluster, with the search for lower states (first steps chosen on PET-OMat-S v1.0.0, corrected to them), in the DFT code (69 atoms): 271 s on 16 vCPUs (AMD EPYC).", "r²SCAN+rVV10 single points of a cluster lifted off its slab, with the search for lower states, in the DFT code, 2 runs (5 atoms): 291 to 1,075 s each on 8 vCPUs (AMD EPYC 9755).", "RPBE points that relax a cluster, with the search for lower states (first steps chosen on PET-MAD-S v1.6.0, corrected to them), in the DFT code (69 atoms): 682 s on 16 vCPUs (AMD EPYC).", "PBEsol points that relax a cluster, with the search for lower states (first steps chosen on PET-MAD-S v1.6.0, corrected to them), in the DFT code (69 atoms): 306 s on 16 vCPUs (AMD EPYC)."]}